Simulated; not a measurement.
{"series": "Thermal ALD from Co2(CO)8 and SiCl4 and then H2", "what_changes": "the film or its face", "about": "These values are gathered from the members' own records, and the series may have further members that aren't given here. A pair of members is compared in the methods that have both. The methods disagree on it if two put it in opposite orders, each by more than any stated margin, and it's otherwise too close to tell if one is within that margin. Signs are counted likewise. A percentage is null where the mean size is within the margin. Agreement between methods doesn't show that they're right.", "quantities": [{"quantity": "the lowest temperature at which the precursor by itself goes on depositing its metal, or a carbide, nitride, oxide or phosphide of it, in K", "methods_and_checks": ["Our own mean-field simulations of thermal ALD on one face of the film, every 25 °C from 50 to 650 °C, with rate constants from plane-wave DFT: rev-vdW-DF2's structures and vibrations, and each functional's single points. Doses are 10 Pa of the precursor for 2 s and 100 Pa of each co-reactant for 10 s. optB88-vdW is close kin to rev-vdW-DF2, and RPBE has no dispersion, which can give a molecule a false barrier to landing. The model has only the film's own surface and buries free carbon only where a quantity says so, so it can miss the decomposition that ends a real window. It assumes that by-products never return, so that an uphill cycle can run, that a dose of Si or B limits itself, and that just one layer of a compound film can react in a cycle, and mixes freely. It also assumes that H and a co-reactant's own species don't crowd the precursor's, though in DFT's layers they do. Many windows rest on that, so a note gives rev-vdW-DF2's value with shared crowding where it differs. Each cycle has its own list of steps, whose choice can change a carbon-bearing precursor's growth hundreds of times, and decide whether there is any. A full layer can jam, since a step's products need their whole size in it, which can give a false lack of growth. Growth can be very sensitive to those sizes: making one residue 7% smaller cut one cycle's a hundredfold, and giving fragments that differ only in H their own sizes, in place of one, moved some onsets by over 200 K, in several functionals alike. Growth counts as the film's where it's near its composition, the precursor doesn't go on depositing with its residues, and no one foreign solid stays favoured, with over one atom a nm² of its foreign elements on the face, through all the doses (in unlimited growth, the precursor's) of the last cycle, or of most of the last ones where they swing. One usually is after some dose, so a real film may be impure. Growth doesn't count as self-limited where a longer dose of the precursor, or of a co-reactant with Al or Zn, was found to raise the deposit steeply, to several layers. All four functionals put every checked deposition from a halide, a carbonyl or RuO4 too far uphill, by about half of its enthalpy's mean size, so a lack of growth, or etching, may be false even where they agree. This model missed our pass mark against published processes (70% of each outcome right, and temperatures within 50 K, better than guessing their median and 75% in order). So did an earlier version, whose cases guided its changes. It ran at its own doses, on flat faces, and is fitted to no case, but wasn't built blind to any. Growth counted, self-limited or not, at any temperature that the paper tried, unless one foreign solid stayed favoured. The figures are rev-vdW-DF2's. Its new cases are too few for a pass. Of 6 processes that grew the metal, it grew it in 3, but all of those are just old cases with one more dose. In 6 that grew an oxide or a nitride, it grew no metal, but nothing else either. For 7 precursors, its temperatures of decomposition were a mean 219 K from the published ones (42% of the absolute temperature; +162 K with its sign), or 120 K (23%; +40 K) if their carbon can become graphite, against 85 K for guessing their median. Many of the published ones are only upper bounds, and one is disputed. On the old cases, which are no test of the changes, it grew the metal in 19 of the 24 that did (RPBE in 4, and rev-vdW-DF2 in 2 if every adsorbate crowds every other), and wrongly in 3 of the 11 that didn't. It was off by 78 K (16%; +58 K) in 18 lowest reported temperatures of growth, against 47 K for guessing, and by 267 K (50%; +255 K) in 8 of decomposition, or 126 K (24%; +37 K) with graphite, against 86 K. Temperatures outside 50 to 650 °C count as those ends, and without graphite 9 of the 15 precursors didn't decompose below 650 °C. Most of the processes that grew the metal burn the ligands of Ru, Rh or Ir, and none confirms the model's growth from a chloride, or of a silicide or an aluminide. The model also missed our pass mark on published processes for Co, Cu, Ni, Pt, W and four nitrides, with no silicide or aluminide among them. They were listed beforehand, but the model was then changed after runs on closely related cycles, and a few weren't calculated. In rev-vdW-DF2 it grew the metal in 13 of 15 that did (7 if every adsorbate crowds every other, and 4 in RPBE), though two of those were only a Cu precursor's own decomposition. The count stayed at 13 until more of nitrogen's steps were added, which made it 14, but that came after these results had been seen, so the gain is no test. It grew the metal in just 2 of 12 more that had been set aside as poorer tests. It grew a conducting nitride in 2 of 10 that did, and only from 450 °C. Of 28 that gave an oxide, another nitride or nothing, it wrongly grew the conductor in 11 (4 with that crowding), and nothing in 14. With O₂ or O₃ as the only co-reactant, all 12 processes of Co, Cu, Ni and W really gave oxides, but it gave the metal in 7. It was off by a mean 122 K (23% of the absolute temperature; +89 K with its sign) in 11 lowest reported temperatures of growth, most of all on the nitrides, against 79 K for guessing their median. In 11 temperatures of decomposition, many only bounds and none on Cu or Ni, it was off by 264 K (51%; +264 K), or 135 K (26%; +84 K) with graphite, against 66 K. Those figures count as 650 °C the 2 that didn't grow below that, and the 7 that didn't decompose (1 with graphite)."], "members": [{"member": "CoSi(100)", "note": "Perhaps lower in RPBE. Any metal from the precursor by itself grows at this compound face's rates, though it would soon cover the face, so such growth may be false. The precursor's carbon has no sink in the model's main runs, so any that stays shuts the face, and limits the growth by assumption. A lack of deposition by the precursor alone, or a window's upper end, is therefore no sign that it's stable. In the other limit, if its carbon can also become graphite with no barrier, which may be too easy, the precursor alone first goes on depositing at 125 °C in rev-vdW-DF2. Only bare C atoms and chains become graphite, so any other fragments can jam the face, and delay that by over 100 K.", "rev-vdW-DF2": 398.0, "r²SCAN+rVV10": 398.0, "optB88-vdW": 398.0, "RPBE": 323.0}, {"member": "CoSi₂(110)", "note": "With shared crowding, 473 K. Any metal from the precursor by itself grows at this compound face's rates, though it would soon cover the face, so such growth may be false. The precursor's carbon has no sink in the model's main runs, so any that stays shuts the face, and limits the growth by assumption. A lack of deposition by the precursor alone, or a window's upper end, is therefore no sign that it's stable. In the other limit, if its carbon can also become graphite with no barrier, which may be too easy, the precursor alone first goes on depositing at 225 °C in rev-vdW-DF2. Only bare C atoms and chains become graphite, so any other fragments can jam the face, and delay that by over 100 K.", "rev-vdW-DF2": 498.0, "r²SCAN+rVV10": 448.0, "optB88-vdW": 448.0, "RPBE": 648.0}, {"member": "CoSi₂(111)", "note": "Any metal from the precursor by itself grows at this compound face's rates, though it would soon cover the face, so such growth may be false. The precursor's carbon has no sink in the model's main runs, so any that stays shuts the face, and limits the growth by assumption. A lack of deposition by the precursor alone, or a window's upper end, is therefore no sign that it's stable. In the other limit, if its carbon can also become graphite with no barrier, which may be too easy, the precursor alone first goes on depositing at 275 °C in rev-vdW-DF2. Only bare C atoms and chains become graphite, so any other fragments can jam the face, and delay that by over 100 K.", "rev-vdW-DF2": 548.0, "r²SCAN+rVV10": 473.0, "optB88-vdW": 548.0, "RPBE": 548.0}], "agreement": {"margin": 25.0, "all methods but RPBE": {"on_each_member's_sign": {"agree": 3, "disagree": 0}, "on_each_pair's_order": {"agree": 2, "disagree": 0, "too_close_to_tell": 1}}, "all methods": {"on_each_member's_sign": {"agree": 3, "disagree": 0}, "on_each_pair's_order": {"agree": 2, "disagree": 1}}, "r²SCAN+rVV10 against rev-vdW-DF2": {"on_each_member's_sign": {"agree": 3, "disagree": 0}, "on_each_pair's_order": {"agree": 2, "disagree": 0, "too_close_to_tell": 1}, "mean_difference": -41.7, "mean_absolute_difference_as_percent_of_the_mean_size": 8.7, "mean_absolute_difference_in_changes_between_members_as_percent_of_their_mean_size": 50.0}, "optB88-vdW against rev-vdW-DF2": {"on_each_member's_sign": {"agree": 3, "disagree": 0}, "on_each_pair's_order": {"agree": 3, "disagree": 0}, "mean_difference": -16.7, "mean_absolute_difference_as_percent_of_the_mean_size": 3.5, "mean_absolute_difference_in_changes_between_members_as_percent_of_their_mean_size": 33.3}, "RPBE against rev-vdW-DF2": {"on_each_member's_sign": {"agree": 3, "disagree": 0}, "on_each_pair's_order": {"agree": 2, "disagree": 1}, "mean_difference": 25.0, "mean_absolute_difference_as_percent_of_the_mean_size": 15.6, "mean_absolute_difference_in_changes_between_members_as_percent_of_their_mean_size": 150.0}}}, {"quantity": "the lowest temperature at which the precursor by itself goes on depositing if its carbon can also become graphite with no barrier, in K", "methods_and_checks": ["Our own mean-field simulations of thermal ALD on one face of the film, every 25 °C from 50 to 650 °C, with rate constants from plane-wave DFT: rev-vdW-DF2's structures and vibrations, and each functional's single points. Doses are 10 Pa of the precursor for 2 s and 100 Pa of each co-reactant for 10 s. optB88-vdW is close kin to rev-vdW-DF2, and RPBE has no dispersion, which can give a molecule a false barrier to landing. The model has only the film's own surface and buries free carbon only where a quantity says so, so it can miss the decomposition that ends a real window. It assumes that by-products never return, so that an uphill cycle can run, that a dose of Si or B limits itself, and that just one layer of a compound film can react in a cycle, and mixes freely. It also assumes that H and a co-reactant's own species don't crowd the precursor's, though in DFT's layers they do. Many windows rest on that, so a note gives rev-vdW-DF2's value with shared crowding where it differs. Each cycle has its own list of steps, whose choice can change a carbon-bearing precursor's growth hundreds of times, and decide whether there is any. A full layer can jam, since a step's products need their whole size in it, which can give a false lack of growth. Growth can be very sensitive to those sizes: making one residue 7% smaller cut one cycle's a hundredfold, and giving fragments that differ only in H their own sizes, in place of one, moved some onsets by over 200 K, in several functionals alike. Growth counts as the film's where it's near its composition, the precursor doesn't go on depositing with its residues, and no one foreign solid stays favoured, with over one atom a nm² of its foreign elements on the face, through all the doses (in unlimited growth, the precursor's) of the last cycle, or of most of the last ones where they swing. One usually is after some dose, so a real film may be impure. Growth doesn't count as self-limited where a longer dose of the precursor, or of a co-reactant with Al or Zn, was found to raise the deposit steeply, to several layers. All four functionals put every checked deposition from a halide, a carbonyl or RuO4 too far uphill, by about half of its enthalpy's mean size, so a lack of growth, or etching, may be false even where they agree. This model missed our pass mark against published processes (70% of each outcome right, and temperatures within 50 K, better than guessing their median and 75% in order). So did an earlier version, whose cases guided its changes. It ran at its own doses, on flat faces, and is fitted to no case, but wasn't built blind to any. Growth counted, self-limited or not, at any temperature that the paper tried, unless one foreign solid stayed favoured. The figures are rev-vdW-DF2's. Its new cases are too few for a pass. Of 6 processes that grew the metal, it grew it in 3, but all of those are just old cases with one more dose. In 6 that grew an oxide or a nitride, it grew no metal, but nothing else either. For 7 precursors, its temperatures of decomposition were a mean 219 K from the published ones (42% of the absolute temperature; +162 K with its sign), or 120 K (23%; +40 K) if their carbon can become graphite, against 85 K for guessing their median. Many of the published ones are only upper bounds, and one is disputed. On the old cases, which are no test of the changes, it grew the metal in 19 of the 24 that did (RPBE in 4, and rev-vdW-DF2 in 2 if every adsorbate crowds every other), and wrongly in 3 of the 11 that didn't. It was off by 78 K (16%; +58 K) in 18 lowest reported temperatures of growth, against 47 K for guessing, and by 267 K (50%; +255 K) in 8 of decomposition, or 126 K (24%; +37 K) with graphite, against 86 K. Temperatures outside 50 to 650 °C count as those ends, and without graphite 9 of the 15 precursors didn't decompose below 650 °C. Most of the processes that grew the metal burn the ligands of Ru, Rh or Ir, and none confirms the model's growth from a chloride, or of a silicide or an aluminide. The model also missed our pass mark on published processes for Co, Cu, Ni, Pt, W and four nitrides, with no silicide or aluminide among them. They were listed beforehand, but the model was then changed after runs on closely related cycles, and a few weren't calculated. In rev-vdW-DF2 it grew the metal in 13 of 15 that did (7 if every adsorbate crowds every other, and 4 in RPBE), though two of those were only a Cu precursor's own decomposition. The count stayed at 13 until more of nitrogen's steps were added, which made it 14, but that came after these results had been seen, so the gain is no test. It grew the metal in just 2 of 12 more that had been set aside as poorer tests. It grew a conducting nitride in 2 of 10 that did, and only from 450 °C. Of 28 that gave an oxide, another nitride or nothing, it wrongly grew the conductor in 11 (4 with that crowding), and nothing in 14. With O₂ or O₃ as the only co-reactant, all 12 processes of Co, Cu, Ni and W really gave oxides, but it gave the metal in 7. It was off by a mean 122 K (23% of the absolute temperature; +89 K with its sign) in 11 lowest reported temperatures of growth, most of all on the nitrides, against 79 K for guessing their median. In 11 temperatures of decomposition, many only bounds and none on Cu or Ni, it was off by 264 K (51%; +264 K), or 135 K (26%; +84 K) with graphite, against 66 K. Those figures count as 650 °C the 2 that didn't grow below that, and the 7 that didn't decompose (1 with graphite)."], "members": [{"member": "CoSi(100)", "note": "Perhaps lower in RPBE. Any metal from the precursor by itself grows at this compound face's rates, though it would soon cover the face, so such growth may be false. The precursor's carbon has no sink in the model's main runs, so any that stays shuts the face, and limits the growth by assumption. A lack of deposition by the precursor alone, or a window's upper end, is therefore no sign that it's stable. In the other limit, if its carbon can also become graphite with no barrier, which may be too easy, the precursor alone first goes on depositing at 125 °C in rev-vdW-DF2. Only bare C atoms and chains become graphite, so any other fragments can jam the face, and delay that by over 100 K.", "rev-vdW-DF2": 398.0, "r²SCAN+rVV10": 398.0, "optB88-vdW": 398.0, "RPBE": 323.0}, {"member": "CoSi₂(110)", "note": "With shared crowding, 473 K. Any metal from the precursor by itself grows at this compound face's rates, though it would soon cover the face, so such growth may be false. The precursor's carbon has no sink in the model's main runs, so any that stays shuts the face, and limits the growth by assumption. A lack of deposition by the precursor alone, or a window's upper end, is therefore no sign that it's stable. In the other limit, if its carbon can also become graphite with no barrier, which may be too easy, the precursor alone first goes on depositing at 225 °C in rev-vdW-DF2. Only bare C atoms and chains become graphite, so any other fragments can jam the face, and delay that by over 100 K.", "rev-vdW-DF2": 498.0, "r²SCAN+rVV10": 448.0, "optB88-vdW": 448.0, "RPBE": 648.0}, {"member": "CoSi₂(111)", "note": "Any metal from the precursor by itself grows at this compound face's rates, though it would soon cover the face, so such growth may be false. The precursor's carbon has no sink in the model's main runs, so any that stays shuts the face, and limits the growth by assumption. A lack of deposition by the precursor alone, or a window's upper end, is therefore no sign that it's stable. In the other limit, if its carbon can also become graphite with no barrier, which may be too easy, the precursor alone first goes on depositing at 275 °C in rev-vdW-DF2. Only bare C atoms and chains become graphite, so any other fragments can jam the face, and delay that by over 100 K.", "rev-vdW-DF2": 548.0, "r²SCAN+rVV10": 473.0, "optB88-vdW": 548.0, "RPBE": 548.0}], "agreement": {"margin": 25.0, "all methods but RPBE": {"on_each_member's_sign": {"agree": 3, "disagree": 0}, "on_each_pair's_order": {"agree": 2, "disagree": 0, "too_close_to_tell": 1}}, "all methods": {"on_each_member's_sign": {"agree": 3, "disagree": 0}, "on_each_pair's_order": {"agree": 2, "disagree": 1}}, "r²SCAN+rVV10 against rev-vdW-DF2": {"on_each_member's_sign": {"agree": 3, "disagree": 0}, "on_each_pair's_order": {"agree": 2, "disagree": 0, "too_close_to_tell": 1}, "mean_difference": -41.7, "mean_absolute_difference_as_percent_of_the_mean_size": 8.7, "mean_absolute_difference_in_changes_between_members_as_percent_of_their_mean_size": 50.0}, "optB88-vdW against rev-vdW-DF2": {"on_each_member's_sign": {"agree": 3, "disagree": 0}, "on_each_pair's_order": {"agree": 3, "disagree": 0}, "mean_difference": -16.7, "mean_absolute_difference_as_percent_of_the_mean_size": 3.5, "mean_absolute_difference_in_changes_between_members_as_percent_of_their_mean_size": 33.3}, "RPBE against rev-vdW-DF2": {"on_each_member's_sign": {"agree": 3, "disagree": 0}, "on_each_pair's_order": {"agree": 2, "disagree": 1}, "mean_difference": 25.0, "mean_absolute_difference_as_percent_of_the_mean_size": 15.6, "mean_absolute_difference_in_changes_between_members_as_percent_of_their_mean_size": 150.0}}}, {"quantity": "the width of the film's window of self-limited growth up to 400 °C, in K (25 for each temperature in it)", "methods_and_checks": ["Our own mean-field simulations of thermal ALD on one face of the film, every 25 °C from 50 to 650 °C, with rate constants from plane-wave DFT: rev-vdW-DF2's structures and vibrations, and each functional's single points. Doses are 10 Pa of the precursor for 2 s and 100 Pa of each co-reactant for 10 s. optB88-vdW is close kin to rev-vdW-DF2, and RPBE has no dispersion, which can give a molecule a false barrier to landing. The model has only the film's own surface and buries free carbon only where a quantity says so, so it can miss the decomposition that ends a real window. It assumes that by-products never return, so that an uphill cycle can run, that a dose of Si or B limits itself, and that just one layer of a compound film can react in a cycle, and mixes freely. It also assumes that H and a co-reactant's own species don't crowd the precursor's, though in DFT's layers they do. Many windows rest on that, so a note gives rev-vdW-DF2's value with shared crowding where it differs. Each cycle has its own list of steps, whose choice can change a carbon-bearing precursor's growth hundreds of times, and decide whether there is any. A full layer can jam, since a step's products need their whole size in it, which can give a false lack of growth. Growth can be very sensitive to those sizes: making one residue 7% smaller cut one cycle's a hundredfold, and giving fragments that differ only in H their own sizes, in place of one, moved some onsets by over 200 K, in several functionals alike. Growth counts as the film's where it's near its composition, the precursor doesn't go on depositing with its residues, and no one foreign solid stays favoured, with over one atom a nm² of its foreign elements on the face, through all the doses (in unlimited growth, the precursor's) of the last cycle, or of most of the last ones where they swing. One usually is after some dose, so a real film may be impure. Growth doesn't count as self-limited where a longer dose of the precursor, or of a co-reactant with Al or Zn, was found to raise the deposit steeply, to several layers. All four functionals put every checked deposition from a halide, a carbonyl or RuO4 too far uphill, by about half of its enthalpy's mean size, so a lack of growth, or etching, may be false even where they agree. This model missed our pass mark against published processes (70% of each outcome right, and temperatures within 50 K, better than guessing their median and 75% in order). So did an earlier version, whose cases guided its changes. It ran at its own doses, on flat faces, and is fitted to no case, but wasn't built blind to any. Growth counted, self-limited or not, at any temperature that the paper tried, unless one foreign solid stayed favoured. The figures are rev-vdW-DF2's. Its new cases are too few for a pass. Of 6 processes that grew the metal, it grew it in 3, but all of those are just old cases with one more dose. In 6 that grew an oxide or a nitride, it grew no metal, but nothing else either. For 7 precursors, its temperatures of decomposition were a mean 219 K from the published ones (42% of the absolute temperature; +162 K with its sign), or 120 K (23%; +40 K) if their carbon can become graphite, against 85 K for guessing their median. Many of the published ones are only upper bounds, and one is disputed. On the old cases, which are no test of the changes, it grew the metal in 19 of the 24 that did (RPBE in 4, and rev-vdW-DF2 in 2 if every adsorbate crowds every other), and wrongly in 3 of the 11 that didn't. It was off by 78 K (16%; +58 K) in 18 lowest reported temperatures of growth, against 47 K for guessing, and by 267 K (50%; +255 K) in 8 of decomposition, or 126 K (24%; +37 K) with graphite, against 86 K. Temperatures outside 50 to 650 °C count as those ends, and without graphite 9 of the 15 precursors didn't decompose below 650 °C. Most of the processes that grew the metal burn the ligands of Ru, Rh or Ir, and none confirms the model's growth from a chloride, or of a silicide or an aluminide. The model also missed our pass mark on published processes for Co, Cu, Ni, Pt, W and four nitrides, with no silicide or aluminide among them. They were listed beforehand, but the model was then changed after runs on closely related cycles, and a few weren't calculated. In rev-vdW-DF2 it grew the metal in 13 of 15 that did (7 if every adsorbate crowds every other, and 4 in RPBE), though two of those were only a Cu precursor's own decomposition. The count stayed at 13 until more of nitrogen's steps were added, which made it 14, but that came after these results had been seen, so the gain is no test. It grew the metal in just 2 of 12 more that had been set aside as poorer tests. It grew a conducting nitride in 2 of 10 that did, and only from 450 °C. Of 28 that gave an oxide, another nitride or nothing, it wrongly grew the conductor in 11 (4 with that crowding), and nothing in 14. With O₂ or O₃ as the only co-reactant, all 12 processes of Co, Cu, Ni and W really gave oxides, but it gave the metal in 7. It was off by a mean 122 K (23% of the absolute temperature; +89 K with its sign) in 11 lowest reported temperatures of growth, most of all on the nitrides, against 79 K for guessing their median. In 11 temperatures of decomposition, many only bounds and none on Cu or Ni, it was off by 264 K (51%; +264 K), or 135 K (26%; +84 K) with graphite, against 66 K. Those figures count as 650 °C the 2 that didn't grow below that, and the 7 that didn't decompose (1 with graphite)."], "members": [{"member": "CoSi(100)", "note": "Any metal from the precursor by itself grows at this compound face's rates, though it would soon cover the face, so such growth may be false. The precursor's carbon has no sink in the model's main runs, so any that stays shuts the face, and limits the growth by assumption. A lack of deposition by the precursor alone, or a window's upper end, is therefore no sign that it's stable. In the other limit, if its carbon can also become graphite with no barrier, which may be too easy, the precursor alone first goes on depositing at 125 °C in rev-vdW-DF2. Only bare C atoms and chains become graphite, so any other fragments can jam the face, and delay that by over 100 K.", "rev-vdW-DF2": 0.0, "r²SCAN+rVV10": 0.0, "optB88-vdW": 0.0, "RPBE": 0.0}, {"member": "CoSi₂(110)", "note": "Any metal from the precursor by itself grows at this compound face's rates, though it would soon cover the face, so such growth may be false. The precursor's carbon has no sink in the model's main runs, so any that stays shuts the face, and limits the growth by assumption. A lack of deposition by the precursor alone, or a window's upper end, is therefore no sign that it's stable. In the other limit, if its carbon can also become graphite with no barrier, which may be too easy, the precursor alone first goes on depositing at 225 °C in rev-vdW-DF2. Only bare C atoms and chains become graphite, so any other fragments can jam the face, and delay that by over 100 K.", "rev-vdW-DF2": 0.0, "r²SCAN+rVV10": 0.0, "optB88-vdW": 0.0, "RPBE": 0.0}, {"member": "CoSi₂(111)", "note": "Any metal from the precursor by itself grows at this compound face's rates, though it would soon cover the face, so such growth may be false. The precursor's carbon has no sink in the model's main runs, so any that stays shuts the face, and limits the growth by assumption. A lack of deposition by the precursor alone, or a window's upper end, is therefore no sign that it's stable. In the other limit, if its carbon can also become graphite with no barrier, which may be too easy, the precursor alone first goes on depositing at 275 °C in rev-vdW-DF2. Only bare C atoms and chains become graphite, so any other fragments can jam the face, and delay that by over 100 K.", "rev-vdW-DF2": 0.0, "r²SCAN+rVV10": 0.0, "optB88-vdW": 0.0, "RPBE": 0.0}], "agreement": {"margin": 25.0, "all methods but RPBE": {"on_each_member's_sign": {"agree": 0, "disagree": 0, "too_close_to_tell": 3}, "on_each_pair's_order": {"agree": 0, "disagree": 0, "too_close_to_tell": 3}}, "all methods": {"on_each_member's_sign": {"agree": 0, "disagree": 0, "too_close_to_tell": 3}, "on_each_pair's_order": {"agree": 0, "disagree": 0, "too_close_to_tell": 3}}, "r²SCAN+rVV10 against rev-vdW-DF2": {"on_each_member's_sign": {"agree": 0, "disagree": 0, "too_close_to_tell": 3}, "on_each_pair's_order": {"agree": 0, "disagree": 0, "too_close_to_tell": 3}, "mean_difference": 0.0, "mean_absolute_difference_as_percent_of_the_mean_size": null, "mean_absolute_difference_in_changes_between_members_as_percent_of_their_mean_size": null}, "optB88-vdW against rev-vdW-DF2": {"on_each_member's_sign": {"agree": 0, "disagree": 0, "too_close_to_tell": 3}, "on_each_pair's_order": {"agree": 0, "disagree": 0, "too_close_to_tell": 3}, "mean_difference": 0.0, "mean_absolute_difference_as_percent_of_the_mean_size": null, "mean_absolute_difference_in_changes_between_members_as_percent_of_their_mean_size": null}, "RPBE against rev-vdW-DF2": {"on_each_member's_sign": {"agree": 0, "disagree": 0, "too_close_to_tell": 3}, "on_each_pair's_order": {"agree": 0, "disagree": 0, "too_close_to_tell": 3}, "mean_difference": 0.0, "mean_absolute_difference_as_percent_of_the_mean_size": null, "mean_absolute_difference_in_changes_between_members_as_percent_of_their_mean_size": null}}}]}